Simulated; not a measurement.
{"formula": "CrPuS3", "space_group": "Pnma", "property": "plasma frequency and Fermi velocity", "method": {"name": "r²SCAN", "program": "The DFT code and BoltzTraP2 26.3.1", "known_error": "In our tests on 28 metals, its plasma frequencies missed the measured ones by 13% in the median and were mostly too high, most of all in the magnets Fe and FeSn, at 1.7 and 2.6 times the measured."}, "notes": ["BoltzTraP2 interpolated the bands from 652 irreducible k-points. The sums over the Fermi surface are at 300 K, without spin–orbit coupling. The plasma frequency is Drude's, unscreened. All electrons are taken to have one mean free path λ, which isn't calculated. Correlations that make electrons heavier are left out.", "In reality an actinide's 5f bands are much changed by spin–orbit coupling and by correlation, which are left out, so these figures are only a rough guide wherever those bands reach the Fermi level.", "These are the figures of the magnetic order that is given, and can change much with that order.", "The remaining notes are on the crystal's structure and ground state.", "A partly filled 5f shell has several states in r²SCAN, and a calculation can end in one that is up to 0.1 eV per atom above the lowest, with another gap and another ranking of the magnetic orders.", "r²SCAN puts the filled 5f levels of plutonium too high and the empty ones too low, which can close a gap, and then makes its magnetic order unreliable.", "r²SCAN can give a metal moments that are too large, or that the real one lacks, and can choose the wrong order."], "caution": "Some of these results are doubtful; see the notes after them.", "structure": {"cell": {"a": 7.645, "b": 3.743, "c": 13.045}, "sites": [["Cr", "4c", 0.1545, 0.25, 0.0529], ["Pu", "4c", 0.4069, 0.25, 0.8298], ["S", "4c", 0.0197, 0.25, 0.8886], ["S", "4c", 0.1604, 0.25, 0.4968], ["S", "4c", 0.3055, 0.25, 0.2114]], "relaxed_in": "r²SCAN", "starting_structure": "a guess, made by putting other elements into another crystal's structure, and relaxing or resizing it with learned potentials"}, "values": {"plasma_frequency_eV": 0.39, "rms_fermi_velocity_1e5_m_per_s": 1.44, "resistivity_times_mean_free_path_1e-16_ohm_m2": 523, "lowest_plasma_frequency_eV": 0.14, "highest_plasma_frequency_eV": 0.65, "resistivity_times_mean_free_path_along_best_axis_1e-16_ohm_m2": 203, "resistivity_times_mean_free_path_along_worst_axis_1e-16_ohm_m2": null, "spin_polarisation_of_current_percent": 100}, "ground_state": {"method": "r²SCAN", "program": "dft", "energy_above_hull_meV_per_atom": 2, "magnetic_order": "ferrimagnetic", "kind_of_order_is_decided_in_this_method": false}, "notes_on_the_results": {"notes": ["The plasma frequency is 0.65 eV along b, 0.15 along c and 0.14 along a, with a root mean square of 0.39.", "The resistivity times λ is 203 × 10⁻¹⁶ Ω m² along b, 2400 along c and 2600 along a, with a harmonic mean of 523. A product of over 999 isn't given as a value, since it is only rough, and the k-mesh's noise can make it far too low.", "The mean plasma frequency is 0.39 eV for the majority spin and 0.00 eV for the minority spin, which add in squares. In these sums the two spins have 0.05 and 0.00 states per eV and atom. With one relaxation time, the current's spin polarisation is 100%, in favour of the majority spin.", "A plasma frequency under 0.2 eV may be mostly the k-mesh's noise.", "In this method it has few carriers, whose number rests on a slight overlap of the bands, so these figures are only rough.", "The remaining notes are on the crystal's structure and ground state.", "The ground state's moments on plutonium are the spins alone, without the orbital moments that spin–orbit coupling brings. The real moments on plutonium, and their order, may be quite different, or they may vanish.", "The magnetic order is undecided, since the lowest states are too close to rank with confidence.", "The ground state's bands, in r²SCAN, touch or overlap only slightly, and that functional can close a real gap.", "Spin–orbit coupling takes the ground state's density of states at the Fermi level from 0.08 to 0.29 per eV per atom."]}, "run_times": {"this_property": ["r²SCAN single point with band energies, 9 runs (20 atoms, 240 k-points, spin-polarised): from 5.4 min (bands at 270 k-points) to 20 min (bands at 320 k-points) on 16 vCPUs, summing to 90 min.", "BoltzTraP2, band interpolation and Boltzmann transport, 4 runs (20 atoms, 15 bands): from 3 s (48 irreducible k-points) to 9 s (652 irreducible k-points) on 4 vCPUs, summing to 18 s.", "Together these used 24 vCPU-hours."]}}